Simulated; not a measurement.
{"material": "Pm-3n Nb₃Sn(110) on F-43m InAs(110)", "family": "metals on semiconductors and insulators", "design": {"substrate": "InAs", "film": "Nb3Sn", "fit": 1}, "method": "One abrupt interface between two stoichiometric slabs in vacuum, at 0 K, with the film strained to the substrate. Indices are on the axes of each space group's standard setting. Each crystal was relaxed beforehand in r²SCAN+rVV10 in VASP. The learned potential PET-MAD ranked its faces and endings, and with D3 chose the arrangement, and but for magnetic metals and some other magnets set the film's thinning and inner displacements and each slab's far face, which DFT holds as they are. r²SCAN+rVV10 in our DFT code (PAW, 480 eV, dipole correction) relaxed up to 6 Å on each side of the interface, and the same atoms of each slab alone, for up to three pairs of endings. The values are those of the pair with the highest work of separation less the cost of its two cuts, which is the potential's less what the bare slabs gain in DFT. Band edges are those of the unstrained bulk crystals in HSE06, plus any spin–orbit shift from r²SCAN in VASP, lined up by the atoms' potentials in each slab's middle, and followed to the interface along any field there.", "check_against_measurements": {"summary": "The barriers were compared with published measurements on 249 pairs, whatever face was measured and with a pair's two barriers related by its measured gap, and were 0.45 eV off for electrons and 0.53 for holes (root mean square), with the largest misses on wide gaps. Their differences between two substrates under one metal beat predicting none, though for electrons only narrowly without the gaps of over 5 eV, but those between two metals on one substrate didn't: they were 0.44 eV off against 0.38, though 70% of those measured at 0.2 eV or more had the right sign. The works were compared with those of 62 pairs, mostly from liquid drops on ceramics or glass and then raised by 28% (the median by which the solid metals' calculated surface energies exceed their liquids' measured surface tensions), and were 0.76 J/m² too high on average, most of all on nitrides, SiC and diamond, and their differences were worse than predicting none (1.04 against 0.54 J/m²). The dipole is unchecked. Where two metals' barriers were calculated to differ by 0.65 eV or more, the measured difference was typically a third of that, so a ranking of metals is the calculation's, and may not hold in real contacts. The 25 electron barriers that were calculated at 0.6 eV or less, with 1.5 eV or more for holes, were 0.5 eV too low on average. About a fifth of the library was added after this comparison: most of its magnets, ordered alloys and semimetals, every crystal of over 24 atoms, and those with Pr, Nd or a noble gas. Eleven electron barriers with those metals, seven of them Cr's, were then 0.77 eV off, or 0.43 without Cr on BN, which was 2.2 eV too low. Three more were stopped unfinished.", "properties": {"electron barrier": {"bar": "missed, with an error in a change of substrate of 0.63 eV, against a bar of 0.40 and 1.31 for predicting no change", "least_change_taken_as_resolved": "0.65 eV"}, "hole barrier": {"bar": "missed, with an error in a change of substrate of 0.80 eV, against a bar of 0.40 and 1.71 for predicting no change", "least_change_taken_as_resolved": "0.8 eV"}}, "failed": {"a barrier's change between two metals on one substrate": "an error of 0.44 eV, against a bar of 0.40 and 0.38 for predicting no change", "work of separation": "an error in a change of 1.04 J/m², against a bar of 0.45 and 0.54 for predicting no change"}}, "known_limit": "Against measurements of liquid metals on crystals with a gap, this method's works of separation did worse than predicting no change. They are those of ideal, clean faces, and can be many times the measured ones, above all on diamond, SiC and nitrides. Our DFT code often warns that a k-mesh, which is shifted off Γ, lacks the crystal's symmetry. For 107 bulk crystals with that warning, the HSE06 gaps were within 0.1 eV of VASP's. Its effect on the slabs is untested.", "warnings": ["Nothing tests how far the two crystals would react in time, or whether this interface could be grown. Other faces, endings or oxygen contents can give very different values."], "caution": "Some of these results are doubtful; see the notes after them.", "substrate": {"formula": "InAs", "space_group": "F-43m", "lattice_lengths_A": [6.088, 6.088, 6.088], "face": "(110)", "cells_in_the_ending": 1, "outer_planes_before_relaxing": "InAs, InAs at 2.2 Å", "on_the_relaxed_bare_face": "each element's outermost atom lies at a depth of 0.0 Å for As and 0.7 Å for In", "hse06_gap_eV": 0.29, "r2scan_rvv10_gap_without_spin_orbit_coupling_eV": 0.12, "spin_orbit_coupling_included": true, "bare_ionisation_energy_eV": 5.13, "bare_electron_affinity_eV": 4.84}, "film": {"formula": "Nb3Sn", "space_group": "Pm-3n", "lattice_lengths_A": [5.291, 5.291, 5.291], "face": "(110)", "cells_in_the_ending": 1, "outer_planes_before_relaxing": "Nb₂, Nb₂ at 0.9 Å, Nb₂ at 1.9 Å, Sn₂ at 2.8 Å", "on_the_relaxed_bare_face": "each element's outermost atom lies at a depth of 0.0 Å for Nb and 2.7 Å for Sn", "note": "The lattice lengths are the unstrained crystal's, and the bare levels the strained film's.", "bare_work_function_eV": 3.74}, "fit": "2 cells of Nb₃Sn(110) on 3 of InAs(110), with [1-10] along [1-1-2], in 78.6 Å² and 130 atoms; the film is strained by −0.4% and −0.4% in the plane and +0.4% along its normal", "values": {"electron_barrier_eV": -0.06, "hole_barrier_eV": 0.35, "work_of_separation_J_per_m2": 3.06, "shortest_distance_across_A": 2.58, "interface_dipole_eV": -1.03}, "standard_errors": {"electron_barrier_eV": 0.2, "hole_barrier_eV": 0.2, "interface_dipole_eV": 0.2}, "definitions": {"electron_barrier_eV": "The substrate's conduction edge less the Fermi level.", "hole_barrier_eV": "The Fermi level less the substrate's valence edge.", "work_of_separation_J_per_m2": "The energy to part the interface into two relaxed slabs, with the film still strained.", "shortest_distance_across_A": "The shortest distance between an atom of the substrate and one of the film.", "interface_dipole_eV": "How far joining raises the film's levels against the substrate's, from where a common vacuum level puts them.", "standard_errors": "Rough allowances for tied endings, a field in a slab, charge in r²SCAN's bands or a semimetal's gap on the k-mesh. They aren't statistical, and leave out the method's own error."}, "search": ["the learned potential PET-MAD, with D3's dispersion, relaxed 32 placings of 3 pairs of endings, and has a work of separation of 3.19 J/m² for this one", "InAs ends, before relaxing and in one cell of its face, in InAs, InAs at 2.2 Å", "Nb₃Sn ends, before relaxing and in one cell of its face, in Nb₂, Nb₂ at 0.9 Å, Nb₂ at 1.9 Å, Sn₂ at 2.8 Å"], "other_endings": ["in the same DFT with Nb₃Sn ending in Sn, Nb₂ at 0.9 Å, Nb₂ at 1.9 Å, Nb₂ at 2.8 Å (the cut goes through a plane of Sn₂, and leaves it partly filled, with Sn), which ranks 0.90 J/m² behind: electron barrier −0.28 eV, hole barrier 0.58 eV, dipole −0.01 eV and work of separation 2.20 J/m², with a bare work function of 4.54 eV for Nb₃Sn and Nb–As nearest across (its joined cell's furthest atom, of As, moved 1.88 Å; less sure, for charge in r²SCAN's own bands, a negative barrier and a rearranged joined cell)"], "bonding": "shortest distance across 2.58 Å (Nb–As, the film's atom first); contacts within 1.17 times their covalent radii and 0.7 Å of both atoms' shortest: Nb–As 19.1 per nm² at 2.58–3.05 Å, Nb–In 20.4 per nm² at 2.86–3.32 Å", "structure": {"cell_A": [[4.305, 6.088, 0.0], [-8.609, 6.088, 0.0], [0.0, 0.0, 50.4]], "symbols": "In As In As In As In As In As In As In As In As In As In As In As In As In As In As In As In As In As In As In As In As In As In As In As In As In As In As In As In As In As In As In As In As In As Sn Sn Nb Nb Nb Nb Nb Nb Sn Sn Nb Nb Nb Nb Nb Nb Sn Sn Nb Nb Nb Nb Nb Nb Sn Sn Nb Nb Nb Nb Nb Nb Sn Sn Nb Nb Nb Nb Nb Nb Sn Sn Nb Nb Nb Nb Nb Nb Sn Sn Nb Nb Nb Nb Nb Nb Sn Sn Nb Nb Nb Nb Nb Nb", "substrate_atoms": 66, "positions_from_the_learned_potential_A": [[-4.3, 6.52, 7.45], [-2.15, 7.81, 6.71], [-2.14, 9.12, 9.02], [-4.3, 10.64, 9.15], [-4.3, 6.11, 11.3], [-2.15, 7.64, 11.24], [-2.15, 9.13, 13.42], [-4.3, 10.65, 13.42], [-4.3, 6.09, 15.57], [-2.15, 7.61, 15.57], [-2.15, 9.13, 17.72], [-4.3, 4.57, 17.72], [-4.3, 6.09, 19.87], [-2.15, 7.61, 19.87], [-2.15, 9.13, 22.03], [-4.3, 10.65, 22.03], [-4.35, 6.18, 24.08], [-2.1, 7.48, 24.02], [-2.05, 9.32, 25.8], [-4.13, 10.71, 26.59], [-4.98, 4.32, 28.77], [-0.84, 7.77, 27.67], [0.0, 0.43, 7.45], [-6.45, 7.81, 6.71], [-6.45, 9.12, 9.02], [0.01, 4.55, 9.15], [0.0, 0.02, 11.3], [-6.45, 7.64, 11.24], [-6.46, 9.13, 13.42], [0.0, 4.57, 13.42], [-4.3, 12.18, 15.57], [-6.46, 7.61, 15.57], [2.15, 3.04, 17.72], [-4.3, 10.65, 17.72], [0.0, 0.0, 19.87], [-6.46, 7.61, 19.87], [2.15, 3.04, 22.03], [0.0, 4.57, 22.03], [4.25, 6.05, 24.28], [-6.51, 7.62, 24.1], [-6.27, 9.13, 26.23], [0.01, 4.32, 26.42], [-6.45, 6.79, 27.79], [-4.95, 8.74, 29.23], [0.0, 6.52, 7.45], [-2.15, 1.72, 6.71], [-2.14, 3.03, 9.02], [-4.3, 4.55, 9.15], [0.0, 6.11, 11.3], [-2.15, 1.55, 11.24], [-2.15, 3.04, 13.42], [-4.3, 4.57, 13.42], [-0.0, 6.09, 15.57], [2.15, 7.61, 15.57], [-2.15, 3.04, 17.72], [-0.0, 4.57, 17.72], [0.0, 6.09, 19.87], [2.15, 7.61, 19.87], [-2.15, 3.04, 22.03], [-4.3, 4.57, 22.03], [0.06, 5.96, 24.28], [2.13, 7.6, 24.3], [-2.26, 2.75, 26.69], [-4.17, 4.67, 26.21], [-0.8, 5.36, 28.73], [-0.85, 1.05, 29.13], [-5.09, 8.66, 43.69], [-0.76, 1.09, 43.68], [0.9, 3.44, 42.77], [-6.75, 6.33, 42.77], [-5.08, 10.96, 41.83], [1.38, 6.39, 41.82], [-0.2, 1.89, 40.93], [-5.66, 7.87, 40.93], [-7.24, 5.63, 39.95], [1.39, 4.12, 39.95], [3.0, 6.41, 39.06], [-4.55, 9.43, 39.06], [-7.23, 7.92, 38.1], [-0.77, 3.35, 38.1], [1.92, 4.87, 37.17], [-3.46, 10.96, 37.17], [-5.08, 8.68, 36.23], [-0.77, 1.07, 36.22], [0.84, 3.36, 35.28], [-6.69, 6.39, 35.28], [-5.08, 10.96, 34.36], [1.37, 6.39, 34.36], [-0.24, 1.84, 33.39], [-5.62, 7.9, 33.4], [-7.23, 5.63, 32.47], [1.37, 4.11, 32.51], [2.95, 6.31, 31.58], [-4.51, 9.51, 31.65], [-7.24, 7.92, 30.63], [-0.76, 3.27, 30.73], [2.0, 4.77, 29.68], [-3.59, 11.09, 29.49], [-0.79, 5.62, 43.69], [-5.07, 4.14, 43.68], [-3.41, 6.48, 42.77], [-2.44, 3.28, 42.77], [-0.78, 7.92, 41.83], [-2.92, 9.44, 41.82], [-4.5, 4.93, 40.93], [-1.35, 4.82, 40.93], [-2.93, 2.58, 39.95], [-2.92, 7.16, 39.95], [-1.31, 9.45, 39.06], [-0.24, 6.39, 39.06], [-2.93, 4.87, 38.1], [-5.08, 6.39, 38.1], [-2.39, 7.92, 37.17], [0.84, 7.92, 37.17], [-0.77, 5.63, 36.23], [-5.08, 4.11, 36.22], [-3.46, 6.4, 35.28], [-2.39, 3.35, 35.28], [-0.77, 7.92, 34.36], [-2.92, 9.44, 34.36], [-4.54, 4.87, 33.38], [-1.32, 4.86, 33.38], [-2.97, 2.55, 32.48], [-2.88, 7.18, 32.51], [-1.33, 9.42, 31.44], [-0.21, 6.41, 31.43], [-2.91, 4.88, 30.76], [-5.08, 6.46, 30.73], [-2.47, 7.82, 29.66], [0.99, 8.0, 29.52]], "relaxed_positions_A": [[-4.3, 6.52, 7.45], [-2.15, 7.81, 6.71], [-2.14, 9.12, 9.02], [-4.3, 10.64, 9.15], [-4.3, 6.11, 11.3], [-2.15, 7.64, 11.24], [-2.15, 9.13, 13.42], [-4.3, 10.65, 13.42], [-4.3, 6.09, 15.57], [-2.15, 7.61, 15.57], [-2.15, 9.13, 17.72], [-4.3, 4.57, 17.72], [-4.3, 6.09, 19.87], [-2.15, 7.61, 19.87], [-2.15, 9.13, 22.03], [-4.3, 10.65, 22.03], [-4.38, 6.2, 24.07], [-2.1, 7.48, 24.01], [-2.06, 9.36, 25.78], [-4.15, 10.72, 26.56], [-5.04, 4.2, 28.88], [-0.86, 7.76, 27.67], [0.0, 0.43, 7.45], [-6.45, 7.81, 6.71], [-6.45, 9.12, 9.02], [0.01, 4.55, 9.15], [0.0, 0.02, 11.3], [-6.45, 7.64, 11.24], [-6.46, 9.13, 13.42], [0.0, 4.57, 13.42], [-4.3, 12.18, 15.57], [-6.46, 7.61, 15.57], [2.15, 3.04, 17.72], [-4.3, 10.65, 17.72], [0.0, 0.0, 19.87], [-6.46, 7.61, 19.87], [2.15, 3.04, 22.03], [0.0, 4.57, 22.03], [4.24, 6.07, 24.28], [-6.53, 7.65, 24.1], [-6.28, 9.12, 26.28], [-0.02, 4.29, 26.41], [-6.25, 6.67, 27.71], [-4.89, 8.71, 29.28], [0.0, 6.52, 7.45], [-2.15, 1.72, 6.71], [-2.14, 3.03, 9.02], [-4.3, 4.55, 9.15], [0.0, 6.11, 11.3], [-2.15, 1.55, 11.24], [-2.15, 3.04, 13.42], [-4.3, 4.57, 13.42], [0.0, 6.09, 15.57], [2.15, 7.61, 15.57], [-2.15, 3.04, 17.72], [0.0, 4.57, 17.72], [0.0, 6.09, 19.87], [2.15, 7.61, 19.87], [-2.15, 3.04, 22.03], [-4.3, 4.57, 22.03], [0.07, 5.96, 24.29], [2.1, 7.63, 24.3], [-2.32, 2.81, 26.72], [-4.26, 4.81, 26.3], [-0.72, 5.35, 28.74], [-0.86, 0.97, 29.16], [-5.09, 8.64, 43.74], [-0.76, 1.07, 43.74], [0.9, 3.42, 42.82], [-6.75, 6.31, 42.82], [-5.08, 10.95, 41.88], [1.38, 6.38, 41.87], [-0.19, 1.87, 40.98], [-5.65, 7.85, 40.98], [-7.24, 5.61, 40.0], [1.39, 4.1, 40.0], [3.0, 6.39, 39.11], [-4.54, 9.41, 39.11], [-7.23, 7.9, 38.15], [-0.77, 3.33, 38.15], [1.92, 4.85, 37.22], [-3.46, 10.95, 37.22], [-5.07, 8.66, 36.28], [-0.77, 1.05, 36.28], [0.85, 3.34, 35.33], [-6.69, 6.37, 35.33], [-5.07, 10.94, 34.4], [1.39, 6.38, 34.42], [-0.23, 1.81, 33.45], [-5.61, 7.86, 33.45], [-7.22, 5.63, 32.52], [1.37, 4.08, 32.57], [2.95, 6.29, 31.64], [-4.52, 9.52, 31.7], [-7.23, 7.92, 30.63], [-0.76, 3.27, 30.77], [2.02, 4.69, 29.77], [-3.56, 11.07, 29.53], [-0.78, 5.6, 43.74], [-5.06, 4.12, 43.74], [-3.4, 6.46, 42.82], [-2.44, 3.27, 42.82], [-0.77, 7.9, 41.88], [-2.92, 9.42, 41.87], [-4.5, 4.92, 40.98], [-1.35, 4.8, 40.98], [-2.93, 2.56, 40.0], [-2.92, 7.15, 40.0], [-1.3, 9.43, 39.11], [-0.24, 6.37, 39.11], [-2.92, 4.85, 38.15], [-5.08, 6.38, 38.15], [-2.39, 7.9, 37.22], [0.85, 7.9, 37.22], [-0.77, 5.62, 36.28], [-5.08, 4.09, 36.28], [-3.46, 6.38, 35.33], [-2.39, 3.33, 35.33], [-0.77, 7.9, 34.41], [-2.92, 9.42, 34.41], [-4.51, 4.85, 33.43], [-1.32, 4.84, 33.43], [-2.96, 2.52, 32.53], [-2.88, 7.17, 32.55], [-1.33, 9.4, 31.54], [-0.19, 6.38, 31.44], [-2.9, 4.86, 30.78], [-5.04, 6.43, 30.76], [-2.44, 7.78, 29.72], [1.04, 7.98, 29.55]], "largest_force_eV_per_A": 0.046}, "notes_on_the_results": {"warnings": ["r²SCAN all but closes InAs's gap, so its edges are less sure.", "The Fermi level has reached r²SCAN's own conduction band, whose carriers hold it back, so the barriers are less sure. The edges are read just behind the relaxed atoms.", "A negative barrier's size isn't reliable, since the edges were corrected after the charge had settled, and the k-mesh misses the band's extremum. It means that there is little or no barrier, and that the other is about the gap.", "The joined cell has rearranged, moving an atom of In in InAs by 2.6 Å, and another search could end elsewhere.", "The crystals have begun to react or mix, and the values include that. These atoms have lost at least half of their shortest bonds to their own crystal, and are bonded to the other: 1 As of InAs (from In to Nb)."]}, "run_times": ["structure search with the learned potential PET-MAD and D3 (130 atoms): 330 s on 16 vCPUs (AMD EPYC).", "r²SCAN+rVV10 potentials and edges of a bulk crystal in our DFT code (2 atoms): 4 s on 16 vCPUs (AMD EPYC).", "HSE06 band edges of a bulk crystal in our DFT code (2 atoms): 6 s on 16 vCPUs (AMD EPYC).", "r²SCAN+rVV10 relaxation of a slab in our DFT code, 5 runs (64 to 130 atoms): 38 to 457 s each on 16 vCPUs (AMD EPYC).", "r²SCAN+rVV10 single point of a slab in our DFT code, 2 runs (130 atoms): 174 to 224 s each on 60 vCPUs (AMD EPYC, Intel Xeon).", "r²SCAN+rVV10 single point of a slab in our DFT code, 3 runs (64 to 66 atoms): 80 to 97 s each on 16 vCPUs (AMD EPYC, Intel Xeon)."]}